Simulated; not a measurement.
{"title": "Ordered monolayers of R–SiMe₂(NMe₂) (R = ethyl) on β-Si₃N₄(0001) with 6.0 OH and 6.0 NH per nm²", "method": "Plane-wave PAW DFT in VASP 6.6.1, at 0 K with no vibrations. rev-vdW-DF2 relaxed the structures, and r²SCAN+rVV10, optB88-vdW and BEEF-vdW are single points on those. The three vdW-DFs use VASP's recommended PAW datasets at 500 eV, and r²SCAN+rVV10 harder ones at 600 eV. The single points have real-space projectors, a dipole correction and on a metal a finer mesh of k-points than the relaxations. Smearing is Gaussian, of 0.15 eV on a metal and otherwise 0.03, and energies are extrapolated to none. At each density, rigid molecules with extended chains were packed from random starts, the learned potential PET-MAD-S with D3 relaxed and varied the best of those, and DFT relaxed the lowest few. The free molecule is the lowest of up to four conformers, with its chain extended.", "known_errors": "This kind of calculation missed our marks against measured monolayers, each of which was compared at its measured density, or else at the one with the lowest energy per molecule. For 33 layers the change of work function was off by 0.5 to 0.6 eV (69 to 87%, by the functional), mostly too negative, which is about as poor as guessing one value. Only 8 of those were measured from a clean face, and there rev-vdW-DF2 was off by 0.4 eV (56%). The tilts of 22 were off by 23° (109%), mostly too large. The thicknesses of 13 were off by 18%, and the densities of 18 by 19%, both mostly too small. The energies are unchecked. A second, harder search of 55 random layers found a packing over 0.1 eV lower for 3 of them, by up to 0.3 eV (16%). It moved their changes of work function, which depend strongly on the packing, by about 0.14 eV (12%) on average, and by up to 1.6 eV. Finer k-points moved 16 layers' energies by at most 0.02 eV (0.3% on average). The layer is a perfect crystal with at most three molecules in its cell, on a flat face. So small a cell can space the heads unevenly, which overstates a layer's crowding. A real layer has disordered chains, domains and pinholes, and may rebuild the face, as thiolates do on Cu, Ag and Au by binding adatoms. The search started from the stated form of the head, with acidic protons free to move, so another form may be lower. No barrier to forming the layer, or to its falling apart, was calculated. The energies leave out the entropy that a gas loses on binding, and any solvent, so they don't by themselves say which density forms. ", "face": {"name": "β-Si₃N₄(0001) with 6.0 OH and 6.0 NH per nm²", "made": "The slab was cut from the bulk crystal, with five atomic planes. Its lowest layers are held at the bulk's places, and their cut bonds are capped with H. Its top was annealed with the learned potential PET-MAD-S 1.6, and r²SCAN+rVV10 then chose among several forms. It keeps the lattice constants of r²SCAN+rVV10, and was relaxed again in each layer's own cell.", "caveat": "The crystal's own narrow channels run straight through the slab, to its held back. Its lowest empty level lies at its back.", "known_error": "The values are for the face as it was prepared, unless a doubt says otherwise."}, "molecule": {"formula": "C₆H₁₇NSi", "smiles": "CN(C)[Si](C)(C)CC", "R": "ethyl"}, "equation": "O–H* + R–SiMe₂(NMe₂) → O–SiMe₂R* + HNMe₂", "notation": "* marks what is on the face, and a negative energy is downhill from the clean face and the gas. A tilt is from the face's normal, and the thickness runs from the clean face's highest atom to each molecule's highest, both other than H, and is averaged over the cell's molecules. The change of work function is that of the vacuum level over the face, against that under the slab. It leaves out band bending.", "layers": [{"molecules_per_nm²": 2.0, "area_per_molecule_Å²": 50.0, "molecules_in_the_cell": 1, "k_points": "3×3", "energy_per_area_in_rev-vdW-DF2_eV_per_nm²": -2.0, "thickness_Å": 3.5, "each_molecule's_bonds_to_the_face_Å": ["Si–O 1.68"], "packings_relaxed_with_the_potential": 65, "DFT's_other_packings_above_it_eV_per_molecule": [0.04, 0.04]}], "structure_of_one_layer": {"molecules_per_nm²": 2.0, "cell_Å": [[6.579, 3.798, 0.0], [-6.579, 3.798, 0.0], [0.0, 0.0, 36.0]], "atoms_Å": ["Si 1.52 2.21 2.20 held", "H 1.97 1.46 1.00 held", "Si 3.91 4.01 2.20 held", "H 4.33 4.77 1.00 held", "Si 1.15 5.18 2.20 held", "H 0.28 5.16 1.00 held", "N 2.19 3.80 2.20 held", "N -0.20 2.39 2.20 held", "H -0.66 2.73 1.36 held", "N -1.97 6.22 2.20 held", "H -2.03 5.66 1.36 held", "N -4.41 2.78 2.20 held", "H -3.89 3.00 1.36 held", "Si -1.52 5.39 3.65 held", "Si -3.91 3.59 3.65 held", "Si -1.15 2.42 3.65 held", "N -2.19 3.80 3.65 held", "N 0.20 5.20 3.65 held", "N 1.97 1.37 3.65 held", "N 4.41 4.82 3.65 held", "Si 1.51 2.20 5.11", "Si 3.91 4.01 5.11", "Si 1.15 5.19 5.12", "N 2.19 3.80 5.14", "N -0.22 2.40 5.11", "N -1.96 6.21 5.11", "N -4.39 2.79 5.12", "Si -1.50 5.40 6.59", "Si -3.91 3.60 6.59", "Si -1.16 2.41 6.58", "N -2.19 3.80 6.68", "N 0.22 5.22 6.59", "N 1.93 1.37 6.58", "N 4.40 4.81 6.56", "Si 1.55 2.22 8.06", "Si 3.89 4.03 8.04", "Si 1.14 5.17 8.07", "N 2.19 3.81 8.19", "N -0.17 2.43 8.01", "H -0.48 3.19 8.63", "N -2.02 6.27 7.96", "H -2.10 5.69 8.80", "N -4.40 2.75 8.04", "H -3.58 2.61 8.66", "O 2.02 1.36 9.39", "H -4.69 4.19 9.22", "O 4.38 4.92 9.36", "H -1.28 1.45 9.20", "O 0.13 5.13 9.36", "Si 0.03 5.11 11.03", "C 0.02 6.87 11.65", "C 1.48 4.15 11.73", "C -1.62 4.26 11.38", "C -2.00 4.18 12.87", "H -0.82 7.44 11.21", "H -0.10 6.90 12.75", "H 0.96 7.40 11.40", "H 1.49 3.11 11.37", "H 1.44 4.13 12.83", "H 2.44 4.61 11.44", "H -2.41 4.79 10.83", "H -1.59 3.24 10.96", "H -2.10 5.18 13.31", "H -1.24 3.63 13.46", "H -2.96 3.66 13.01"]}, "run_times": ["rev-vdW-DF2 relaxation of a molecule in VASP, with the learned potential PET-MAD-S choosing the steps, 4 runs (25 atoms): 238 to 501 s each on 32 vCPUs (AMD EPYC, Intel Xeon).", "single points of a molecule in VASP, in rev-vdW-DF2, optB88-vdW, BEEF-vdW (25 atoms): 520 s on 32 vCPUs (AMD EPYC).", "single points of a molecule in VASP, in r²SCAN+rVV10 (25 atoms): 345 s on 32 vCPUs (Intel Xeon).", "rev-vdW-DF2 relaxation of a molecule in VASP, with the learned potential PET-MAD-S choosing the steps (10 atoms): 458 s on 8 vCPUs (AMD EPYC).", "single points of a molecule in VASP, in rev-vdW-DF2, optB88-vdW, BEEF-vdW (10 atoms): 708 s on 8 vCPUs (AMD EPYC).", "single points of a molecule in VASP, in r²SCAN+rVV10 (10 atoms): 599 s on 8 vCPUs (AMD EPYC).", "search over packings with the learned potential PET-MAD-S and D3 (65 atoms): 367 s on 16 vCPUs (AMD EPYC).", "rev-vdW-DF2 relaxation in VASP, with the learned potential PET-MAD-S choosing the steps, 3 runs (65 atoms): 256 to 910 s each on 32 vCPUs (AMD EPYC).", "rev-vdW-DF2 relaxation in VASP, with the learned potential PET-MAD-S choosing the steps, 2 runs (50 atoms): 365 to 633 s each on 16 vCPUs (Intel Xeon).", "single points in VASP, in rev-vdW-DF2, optB88-vdW, BEEF-vdW (65 atoms): 358 s on 32 vCPUs (AMD EPYC).", "single points in VASP, in r²SCAN+rVV10, 2 runs (50 to 65 atoms): 474 to 896 s each on 32 vCPUs (AMD EPYC).", "single points in VASP, in rev-vdW-DF2, with spin (65 atoms): 447 s on 32 vCPUs (AMD EPYC).", "single points in VASP, in rev-vdW-DF2, optB88-vdW, BEEF-vdW (50 atoms): 717 s on 16 vCPUs (AMD EPYC)."]}